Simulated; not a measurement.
{"material": "amorphous Si₁₅Se₅₂.₇Te₃₂.₃", "family": "chalcogenide glasses", "design": {"Ge": 0, "As": 0, "Sb": 0, "Si": 15, "Ga": 0, "chalcogens": {"Se": 62, "Te": 38}}, "nominal_atomic_percent": {"Si": 15, "Se": 52.7, "Te": 32.3}, "method": "One small cell of this glass, which a learned potential quenched from the melt. r²SCAN-D3 in the DFT code relaxed the atoms without spin, in a cell whose volume the potential had set, and HSE06 was run on the result. A gap lies between a cell's highest filled and lowest empty levels at Γ. The gap without tail states leaves about four orbitals per hundred atoms out of each band. The formation energy is from the elements' crystals, with no correction. The quench is many orders of magnitude faster than any real melt's, and the glass has no hydrogen or pores, so a deposited film may be denser or lighter. This composition may crystallise or unmix when it is really melted. In tests r²SCAN-D3 lowered the potential's resting cells by 20 to 75 meV/atom, so the potential's structures are approximate.", "check_against_measurements": "None of these values has been checked against measurements.", "atoms_in_the_cell": {"Se": 42, "Si": 12, "Te": 26}, "shows_crystalline_order": false, "formation_energy_ev_per_atom": -0.117, "r2scan_gap_ev": 0.572, "r2scan_gap_without_tail_states_ev": 1.132, "hse06_gap_ev": 0.857, "hse06_gap_without_tail_states_ev": 1.568, "relaxation": {"converged": true, "steps": 33, "energy_change_ev": -2.643, "largest_force_left_ev_per_angstrom": 0.032}, "structure_from_the_learned_potential": {"cubic_cell_side_angstrom": 13.928, "positions_angstrom": {"Se": [[1.361, 2.939, 7.242], [6.265, 2.437, 4.036], [5.17, 7.448, 6.046], [6.96, 0.742, 11.621], [12.095, 0.475, 6.642], [5.751, 7.857, 9.832], [5.488, 2.13, 0.426], [0.123, 7.401, 6.665], [7.003, 13.28, 2.141], [7.865, 2.53, 7.543], [6.59, 10.833, 11.449], [5.33, 5.457, 1.989], [8.385, 7.543, 5.361], [3.967, 13.052, 9.813], [13.491, 12.454, 4.063], [0.449, 2.069, 11.103], [9.485, 1.985, 9.193], [7.493, 12.767, 8.339], [2.544, 10.444, 10.486], [13.676, 8.78, 3.063], [4.245, 12.837, 13.394], [2.761, 2.829, 2.896], [9.887, 12.488, 10.837], [9.976, 8.47, 2.167], [2.986, 10.978, 3.458], [1.36, 12.477, 7.415], [8.923, 9.386, 8.789], [3.31, 6.298, 2.899], [10.356, 0.503, 3.191], [13.347, 2.338, 3.545], [11.775, 6.128, 13.591], [8.747, 5.793, 9.239], [10.126, 4.239, 2.532], [2.233, 10.173, 1.4], [11.769, 2.289, 0.095], [6.315, 3.829, 8.751], [8.913, 8.128, 12.196], [1.822, 1.266, 12.829], [9.212, 11.245, 4.696], [13.531, 8.993, 8.292], [6.48, 9.711, 3.095], [5.823, 12.796, 5.406]], "Si": [[12.322, 0.459, 4.37], [4.936, 3.234, 2.349], [13.313, 12.466, 6.363], [11.4, 2.348, 2.344], [8.215, 11.252, 9.88], [10.613, 4.253, 0.288], [8.58, 9.224, 3.828], [5.51, 12.863, 11.482], [8.441, 0.113, 9.975], [5.555, 0.288, 3.64], [8.001, 7.76, 10.125], [7.144, 11.76, 3.841]], "Te": [[3.699, 9.229, 7.095], [10.916, 7.177, 5.735], [8.559, 4.077, 12.774], [10.837, 4.444, 6.053], [3.482, 1.608, 6.672], [5.013, 5.728, 11.103], [1.704, 9.271, 5.087], [10.658, 10.685, 1.096], [12.397, 4.341, 8.307], [11.208, 6.276, 9.842], [3.407, 7.198, 12.871], [0.895, 4.631, 11.057], [3.652, 3.144, 12.856], [0.152, 5.547, 0.633], [13.599, 6.303, 3.285], [0.467, 11.898, 10.071], [2.321, 4.884, 8.636], [4.623, 1.687, 9.17], [13.818, 12.216, 12.858], [7.582, 6.483, 13.651], [4.312, 10.31, 13.829], [11.852, 10.494, 6.998], [3.086, 0.262, 3.006], [12.553, 9.819, 13.226], [3.518, 5.627, 5.386], [1.543, 8.081, 11.019]]}}, "structure_relaxed_by_dft": {"cubic_cell_side_angstrom": 13.928, "positions_angstrom": {"Se": [[1.442, 3.974, 6.888], [6.154, 2.356, 3.996], [4.476, 7.212, 6.563], [7.068, 0.697, 11.539], [12.333, 0.239, 6.441], [5.764, 7.621, 9.794], [5.534, 2.146, 0.598], [0.219, 7.425, 6.64], [6.826, 13.082, 2.104], [8.312, 2.398, 7.981], [6.157, 10.866, 10.903], [5.815, 5.519, 2.416], [8.457, 7.476, 5.503], [4.372, 13.401, 9.15], [13.327, 12.104, 3.803], [0.776, 2.003, 11.193], [9.904, 1.778, 9.634], [7.961, 12.826, 8.263], [2.285, 10.617, 10.692], [0.25, 8.378, 2.756], [4.098, 13.06, 12.938], [2.674, 3.234, 2.733], [9.777, 12.051, 11.149], [10.435, 8.615, 2.711], [3.268, 11.381, 3.407], [1.545, 12.164, 7.091], [8.582, 9.32, 8.535], [3.927, 6.92, 2.53], [10.234, 0.386, 3.196], [13.345, 1.943, 3.145], [12.103, 5.839, 13.562], [8.775, 5.752, 8.939], [10.247, 4.161, 2.487], [2.545, 10.58, 1.318], [11.335, 2.068, 13.824], [6.621, 3.626, 8.955], [9.042, 8.26, 11.922], [1.502, 1.852, 13.399], [9.091, 11.326, 4.88], [13.415, 8.931, 8.307], [6.594, 9.572, 3.237], [5.756, 12.844, 5.41]], "Si": [[12.3, 0.17, 4.169], [4.855, 3.403, 2.406], [13.483, 12.162, 6.128], [11.28, 2.136, 2.192], [8.155, 11.159, 9.783], [10.59, 4.212, 0.228], [8.697, 9.207, 4.066], [5.474, 13.043, 11.139], [8.715, 13.839, 10.152], [5.413, 0.228, 3.561], [8.03, 7.651, 9.994], [7.06, 11.713, 3.91]], "Te": [[3.404, 9.587, 7.119], [11.032, 7.179, 5.764], [8.419, 4.404, 12.895], [11.065, 4.408, 5.935], [3.089, 2.003, 6.56], [4.776, 5.76, 11.309], [1.427, 9.248, 5.131], [9.936, 10.34, 0.841], [12.619, 4.357, 8.2], [10.98, 5.566, 10.194], [3.238, 7.299, 13.045], [0.78, 4.623, 10.876], [3.871, 2.739, 12.748], [0.203, 4.837, 0.905], [13.655, 6.034, 3.333], [0.238, 12.074, 10.63], [2.752, 5.125, 8.95], [4.167, 2.068, 9.117], [13.584, 12.294, 13.314], [7.753, 6.903, 13.712], [4.55, 10.631, 13.762], [11.81, 10.463, 7.105], [2.924, 0.088, 3.073], [12.311, 9.841, 13.508], [3.051, 6.092, 4.839], [1.316, 8.29, 11.377]]}}, "run_times": ["a learned potential's quench at 0.5 K/ps in LAMMPS, 4 melts to a run, 4 runs (399 to 400 atoms): 4,478 to 5,227 s each on 4 vCPUs (AMD EPYC).", "a learned potential's quench of 6 small cells in LAMMPS (80 atoms): 214 s on 4 vCPUs (AMD EPYC).", "r²SCAN-D3 relaxation, 6 runs (80 to 81 atoms): 362 to 782 s each on 16 vCPUs (AMD EPYC, Intel Xeon).", "r²SCAN-D3 single point, 6 runs (80 to 81 atoms): 10 to 18 s each on 16 vCPUs (AMD EPYC, Intel Xeon).", "HSE06 single point, 6 runs (80 to 81 atoms): 26 to 43 s each on 16 vCPUs (AMD EPYC)."]}